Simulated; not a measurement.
{"subject": "Segregation of Sn to the Σ5 (001) twist boundary of Rh (fcc)", "series": ["Guests at the Σ5 (001) twist boundary of Rh (fcc), in which the guest changes", "Sn at the grain boundaries of Rh (fcc), in which the boundary changes", "Sn at the Σ5 (001) twist boundary of fcc metals, in which the host changes"], "method": "Plane-wave PAW r²SCAN in our DFT code, at a cutoff of 450 eV, with no spin–orbit coupling, zero-point energy or entropy. The periodic cell has 150 sites and one guest for every 0.72 nm² of the boundary, 8.5 Å from its images. Its size is fixed, and its second boundary, whose atoms are held, is 13.6 Å away. The learned potential PET-MAD proposed forms at the boundary from 35 starts. r²SCAN relaxed 7 of those forms, mostly the likeliest to be lowest. The perfect crystal, in a cell of 108 sites, was searched likewise. The starts had the guest both on sites and in holes, and an atom that it replaces goes to the perfect crystal. The boundary has more symmetry than the whole cell, so some of the forms that were relaxed may be near copies. Only the lowest of any that match is listed. A guest beside a vacancy wasn't tried, and a large one may lie lower there. Relaxations ran to 0.015 eV/Å, looser than the program's default, on 5 k-points with a Gaussian smearing of 0.25 eV. Each energy is a single point on 27 k-points, at a smearing of 0.15 eV, with a search for lower electronic states, extrapolated to no smearing. In those the program solves a few k-points and interpolates to the rest, which isn't its default, and the search's trials take a coarser mesh. The other cells' meshes are about as dense. The other methods are such single points on r²SCAN's lowest structures, scaled to their own volume of Rh: PBEsol (360 eV, lengths × 0.9943) and RPBE (360 eV, lengths × 1.0142). Neighbours are an element's atoms up to 1.25 times as far as its nearest. A segregation energy is a form's energy less that of the guest's lowest form in the perfect crystal, so a negative one means that the boundary binds it. Whether the guest would dissolve or precipitate isn't tested.", "known_errors": "In our tests on 14 cases in metals, twice the area moved the lowest segregation energy by 0.04 eV on average (6% of the mean size, and at most 0.20 eV), and the change in the work of separation by 0.05 eV on average (5% of the mean size, and at most 0.39 eV). Harder searches on other potentials found a form over 0.05 eV lower, in the bulk or at the boundary, in none of 40 random cases, and on the faces in 1 of 40.", "lab_check": "This sort missed its lab check, of segregation energies in metals. Differences between guests' enthalpies in one metal were off by 0.43 eV, or 139% of their measured size. The median of three of our higher-energy boundaries stood for a polycrystal. Ours is the lowest site's energy at 0 K, while a measurement is made hot, and averages over many sites.", "clean_boundary": {"method": "r²SCAN", "crystal": "fcc", "sigma": 5, "disorientation_deg": 36.87, "energy_J_m2": 1.203, "excess_volume_A": 0.25, "work_of_separation_J_m2": 4.09, "roomiest_hole_radius_A": 2.0, "roomiest_hole_radius_in_the_bulk_A": 1.9, "repeat_in_coincidence_cells": 1, "found_by": "A search of 1,241 trials on interatomic potentials, ranked by the learned PET-MAD, varied the grains' slide, the boundary's number of atoms and its repeat, at the crystal's composition. r²SCAN relaxed the lowest candidates, and this is the lowest of those that ended soundly, or the simplest that ties with it. Another form lies within 3% of its energy."}, "in_the_perfect_crystal": [{"form": "in place of Rh", "r²SCAN": {"site_without_the_guest": {"neighbours": "12 Rh at a mean 2.69 Å", "Voronoi_volume_A3": 13.7}, "guest_to_neighbours_A": {"Rh": [2.73, 2.73, 2.73, 2.73, 2.73, 2.73, 2.73, 2.73, 2.73, 2.73, 2.73, 2.73]}, "guest_Voronoi_volume_A3": 14.4, "largest_move_of_the_host_A": 0.04, "guest_Bader_charge_e": 0.91}}], "at_the_boundary": [{"form": "in place of Rh, 0.9 Å from the plane (the roomiest site)", "r²SCAN": {"site_without_the_guest": {"neighbours": "12 Rh at a mean 2.77 Å", "Voronoi_volume_A3": 15.3}, "guest_to_neighbours_A": {"Rh": [2.78, 2.78, 2.78, 2.79, 2.8, 2.8, 2.8, 2.8, 2.84, 2.84, 2.84, 2.84]}, "guest_Voronoi_volume_A3": 16.0, "largest_move_of_the_host_A": 0.06, "guest_Bader_charge_e": 0.83, "segregation_energy_eV": -0.54}}, {"form": "in place of Rh, 1.1 Å from the plane", "r²SCAN": {"site_without_the_guest": {"neighbours": "10 Rh at a mean 2.65 Å", "Voronoi_volume_A3": 14.5}, "guest_to_neighbours_A": {"Rh": [2.52, 2.69, 2.71, 2.72, 2.73, 2.73, 2.74, 2.75, 2.75, 2.81]}, "guest_Voronoi_volume_A3": 15.6, "largest_move_of_the_host_A": 0.11, "guest_Bader_charge_e": 0.85, "segregation_energy_eV": -0.42}}, {"form": "in place of Rh, 3.0 Å from the plane (the tightest site)", "r²SCAN": {"site_without_the_guest": {"neighbours": "12 Rh at a mean 2.67 Å", "Voronoi_volume_A3": 13.5}, "guest_to_neighbours_A": {"Rh": [2.7, 2.7, 2.7, 2.71, 2.71, 2.71, 2.71, 2.72, 2.73, 2.74, 2.74, 2.74]}, "guest_Voronoi_volume_A3": 14.2, "largest_move_of_the_host_A": 0.07, "guest_Bader_charge_e": 0.92, "segregation_energy_eV": 0.14}}], "lowest_form": {"segregation_energy_eV": {"r²SCAN": -0.54, "PBEsol": -0.61, "RPBE": -0.52}, "agreement": "The methods agree on the sign. In r²SCAN, PBEsol and RPBE the boundary binds the guest. They span 0.09 eV, or 15% of the largest.", "second_code": "On the same structures and the relaxations' k-points, VASP's r²SCAN differs from our DFT code's by -0.006 eV, or 1.1% of the value."}, "cohesion": {"method": "The cell is parted at the weakest cut that was found for the clean boundary (others may be as weak) by 13 Å of vacuum, with a dipole correction, and relaxed. The change in the work of separation is the guest's energy on the faces less that in its lowest form at the boundary (Rice and Wang's measure), so a positive one strengthens it and a negative one embrittles it. This is ideal brittle parting, with no plasticity, and it matters only as far as the guest gathers there. r²SCAN relaxed 2 of the potential's forms on the faces.", "lab_check": "This sort passed its lab check, of the sign of a guest's effect on cohesion in metals. Most of those measurements are loose, and the size of the change is unchecked.", "with_the_guest_in_its_lowest_form_on_or_just_under_either_face": {"form": "in place of Rh, 0.4 Å beyond the outermost plane of a face", "r²SCAN": {"site_without_the_guest": {"neighbours": "8 Rh at a mean 2.66 Å"}, "guest_off_that_site_A": 0.4, "guest_to_neighbours_A": {"Rh": [2.74, 2.74, 2.75, 2.75, 2.9, 2.91, 2.91, 2.91]}, "largest_move_of_the_host_A": 0.05, "guest_Bader_charge_e": 0.58, "change_in_work_function_eV": -0.11, "segregation_energy_eV": -1.49}, "change_in_work_of_separation_eV_per_guest": {"r²SCAN": -0.95, "PBEsol": -0.99, "RPBE": -0.81}, "at_this_coverage": {"r²SCAN": {"J_m2": -0.21, "percent_of_the_clean_work": -5.2}}, "agreement": "The methods agree on the sign. In r²SCAN, PBEsol and RPBE it lowers the work of separation of the boundary. They span 0.18 eV, or 18% of the largest."}, "with_the_guest_left_where_that_cut_finds_it": "the same form"}, "structure": {"about": "The lowest form at the boundary, relaxed in r²SCAN, in Å, from the guest outwards. The boundary is normal to z.", "cell": [[6.009, 6.009, 0.0], [-6.009, 6.009, 0.0], [-1.795, 2.99, 29.013]], "atoms": "Sn 0.00 0.00 0.00; Rh -2.48 1.23 0.25; Rh 1.24 2.48 0.25; Rh 2.48 -1.24 0.25; Rh -1.24 -2.48 0.25; Rh -0.59 -1.79 -2.06; Rh 1.80 -0.58 -2.06; Rh 0.59 1.80 -2.06; Rh -1.80 0.60 -2.06; Rh -0.60 1.80 2.11; Rh -1.80 -0.61 2.11; Rh 0.61 -1.80 2.11; Rh 1.80 0.60 2.11; Rh -1.19 3.57 0.27; Rh 3.58 1.19 0.27; Rh -3.58 -1.19 0.27; Rh 1.19 -3.58 0.27; Rh 0.00 0.01 -3.91; Rh 0.00 0.00 4.01; Rh 3.00 -3.00 -1.79; Rh -3.01 -3.00 -1.79; Rh 1.21 -2.40 -3.87; Rh 2.41 1.22 -3.86; Rh -2.41 -1.21 -3.87; Rh 0.58 -4.22 -2.04; Rh -1.22 2.42 -3.87; Rh 4.22 0.59 -2.03; Rh -4.22 -0.58 -2.03; Rh -0.59 4.23 -2.03; Rh -3.00 3.00 2.13; Rh 0.61 4.22 2.10; Rh -4.22 0.60 2.10; Rh 3.01 3.00 2.13; Rh 4.22 -0.61 2.10; Rh -0.60 -4.22 2.10; Rh -2.40 1.19 4.01; Rh 1.19 2.40 4.01; Rh -1.19 -2.40 4.01; Rh 2.40 -1.20 4.01; Rh -1.21 -3.60 -3.87; Rh 3.61 -1.21 -3.87; Rh -3.61 1.22 -3.87; Rh 1.21 3.62 -3.87; Rh -1.20 3.62 4.01; Rh 3.62 1.20 4.01; Rh 1.20 -3.62 4.01; Rh -3.62 -1.20 4.01; Rh 0.00 6.01 0.02; Rh 1.81 -0.60 -5.77; Rh -1.82 0.61 -5.77; Rh 0.60 1.82 -5.77; Rh -0.61 -1.81 -5.78; Rh -0.61 1.80 5.90; Rh 1.80 0.61 5.90; Rh -1.80 -0.61 5.90; Rh 0.61 -1.81 5.91; Rh 0.00 -6.00 -3.89; Rh 0.60 -4.20 -5.77; Rh 4.20 0.61 -5.77; Rh 3.00 -3.00 -5.77; Rh -4.21 -0.60 -5.77; Rh -3.01 -3.00 -5.77; Rh -0.61 4.21 -5.78; Rh 0.00 6.01 4.02; Rh -3.00 3.00 5.91; Rh -4.21 0.60 5.91; Rh 3.01 3.00 5.91; Rh -0.61 -4.21 5.91; Rh 4.21 -0.61 5.91; Rh 0.61 4.21 5.91; Rh 0.00 0.01 -7.67; Rh 0.00 0.00 7.80; Rh 2.40 1.21 -7.67; Rh -2.40 -1.19 -7.67; Rh 1.20 -2.40 -7.67; Rh -1.21 2.40 -7.67; Rh -2.40 1.20 7.80; Rh 2.40 -1.20 7.80; Rh 1.21 2.40 7.80; Rh -1.20 -2.41 7.80; Rh 3.61 -1.19 -7.67; Rh -1.21 -3.60 -7.67; Rh 1.20 3.61 -7.67; Rh -1.20 3.60 7.80; Rh 3.61 1.20 7.80; Rh -3.60 -1.20 7.80; Rh 2.40 -4.80 -7.67; Rh -4.80 2.40 7.80; Rh 0.00 -6.00 -7.68; Rh -0.60 -1.80 -9.57; Rh 1.80 -0.60 -9.57; Rh -1.80 0.60 -9.57; Rh 0.59 1.81 -9.57; Rh -0.01 6.01 7.80; Rh -1.80 -0.61 9.70; Rh 0.60 -1.80 9.70; Rh 1.80 0.60 9.70; Rh -0.59 1.80 9.70; Rh -3.01 -2.99 -9.57; Rh 3.00 -2.99 -9.57; Rh 0.59 -4.20 -9.57; Rh -4.21 -0.60 -9.57; Rh 4.21 0.60 -9.57; Rh 0.60 4.21 9.70; Rh -0.59 -4.21 9.70; Rh 3.00 3.01 9.70; Rh -4.21 0.60 9.70; Rh -3.01 3.01 9.70; Rh 5.41 -1.80 -9.57; Rh -1.80 5.40 9.70; Rh -0.01 -0.01 -11.48; Rh 0.00 -0.01 11.61; Rh 2.40 1.21 -11.44; Rh 1.19 -2.39 -11.48; Rh -2.40 -1.20 -11.48; Rh -1.20 2.42 -11.48; Rh -2.40 1.20 11.57; Rh -1.19 -2.40 11.61; Rh 2.39 -1.21 11.61; Rh 1.20 2.42 11.61; Rh -1.20 -3.59 -11.48; Rh 1.19 3.61 -11.48; Rh 3.61 -1.20 -11.48; Rh 3.61 1.20 11.57; Rh -1.19 3.61 11.61; Rh -3.62 -1.21 11.61; Rh 2.40 -4.80 -11.44; Rh -4.81 2.42 11.61; Rh -0.01 -6.02 -11.48; Rh 0.00 5.99 11.61; Rh 0.61 1.79 -13.29; Rh 1.82 -0.58 -13.29; Rh -1.82 0.63 -13.29; Rh -0.62 1.78 13.43; Rh 1.82 0.62 13.43; Rh -1.82 -0.59 13.43; Rh -0.60 -1.80 -13.54; Rh 0.60 -1.80 13.68; Rh -4.19 -0.58 -13.29; Rh 4.19 0.63 -13.29; Rh 2.98 -3.02 -13.29; Rh 0.61 -4.22 -13.29; Rh -3.03 -3.01 -13.29; Rh -2.98 2.99 13.42; Rh -4.19 0.62 13.43; Rh 3.03 2.99 13.42; Rh -0.62 -4.23 13.43; Rh 0.60 4.20 13.68; Rh -1.82 5.42 13.43; Rh 5.40 -1.80 -13.54"}, "run_times": ["relaxations with the learned potential PET-MAD, which propose the guest's sites, 3 runs (108 to 150 atoms): 141 to 257 s each on 16 vCPUs (AMD EPYC, Intel Xeon).", "r²SCAN relaxation in our DFT code, 13 runs (108 to 150 atoms): 100 to 874 s each on 8 vCPUs (AMD EPYC, Intel Xeon).", "r²SCAN single point, with a search for lower electronic states, in our DFT code, 3 runs (108 to 150 atoms): 31 to 117 s each on one H200.", "PBEsol stresses of the perfect crystal, for its lattice, in our DFT code (1 atoms): 6 s on 16 vCPUs (AMD EPYC).", "PBEsol single point, with a search for lower electronic states, in our DFT code, 2 runs (108 atoms): 144 to 252 s each on 8 vCPUs (AMD EPYC).", "RPBE stresses of the perfect crystal, for its lattice, in our DFT code (1 atoms): 5 s on 16 vCPUs (AMD EPYC).", "RPBE single point, with a search for lower electronic states, in our DFT code, 2 runs (108 atoms): 247 to 410 s each on 8 vCPUs (AMD EPYC).", "r²SCAN single point, with a search for lower electronic states, in our DFT code, 8 runs (150 atoms): 1,134 to 2,255 s each on 16 vCPUs (AMD EPYC, Intel Xeon).", "PBEsol single point, with a search for lower electronic states, in our DFT code, 2 runs (150 atoms): 36 to 37 s each on one H100.", "PBEsol single point, with a search for lower electronic states, in our DFT code, 2 runs (150 atoms): 31 to 41 s each on one H200.", "RPBE single point, with a search for lower electronic states, in our DFT code, 2 runs (150 atoms): 27 to 37 s each on one H100.", "RPBE single point, with a search for lower electronic states, in our DFT code, 2 runs (150 atoms): 27 to 40 s each on one H200.", "r²SCAN relaxation in our DFT code (150 atoms): 25 s on one H200.", "r²SCAN relaxation in our DFT code, 2 runs (150 to 151 atoms): 15 s each on one H100.", "r²SCAN relaxation in our DFT code (150 atoms): 701 s on 16 vCPUs (AMD EPYC 9755).", "r²SCAN single point, with a search for lower electronic states, in our DFT code (150 atoms): 110 s on one H100."]}